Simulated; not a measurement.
{"series": "Rh clusters on hydroxylated α-Al₂O₃(0001), with 15.3 bridging OH per nm²", "what_changes": "the number of atoms", "about": "These values are gathered from the members' own records, and the series may have further members that aren't given here. A pair of members is compared in the methods that have both. The methods disagree on it if two put it in opposite orders, each by more than any stated margin, and it's otherwise too close to tell if one is within that margin. Signs are counted likewise. A percentage is null where the mean size is within the margin. Agreement between methods doesn't show that they're right.", "quantities": [{"quantity": "heaped less flat, for the whole cluster (positive if flat is lower), in eV", "methods_and_checks": ["Slab DFT in our DFT code, on the lowest flat and heaped clusters that a search with learned potentials and DFT found. Each semilocal method relaxed those, and any hybrid's or VASP's values are single points. A positive binding is a gain. One that breaks or much stretches a bond of the slab counts as reacted, and is used only where no other was found, or where most clusters react. A cluster is heaped if an atom sits on top of others, or stands over 1.2 Å above one and clearly further from the slab, so an upright one counts. Any other is called flat, and can be tilted, puckered or even three-dimensional. Either may be a saddle. This method missed our own marks against measurements. In r²SCAN+rVV10, dimers' binding on metals had a median error of 47% (0.09 eV; always guessing the measured median gives 34%), too strong in 6 of 14, with the right sign in 10 of 11 changes over 0.1 eV. Lone atoms' binding, nearly all on metals, had a median error of 26% (0.53 eV; always guessing the measured median gives 15%), too strong in 21 of 26, with the right sign in 48 of 62 changes over 0.1 eV. Whether the flat cluster of six is the lower gave the observed wetting in 50 of 59 pairs, and wrongly said 'wets' in 9 and 'does not wet' in 0, while guessing that metals alone are wetted gets 50. No nitride, silica or passivated face was among these. The search can miss a form's lowest cluster, and the slab, its mesh or a sheet's cell can be too small. A search of twice the effort from another seed, on 25 random pairs whose surface mostly stays intact, ended over 0.1 eV lower for 8 of 129 structures and as much higher for 1 (by at most 1.2 eV, or 11% of that one's binding against free atoms). It found 6 forms that the first hadn't, and missed 3. With a denser mesh (and a metal one layer thicker) or a wider sheet, the binding per atom of 12 clusters of four against free atoms moved by at most 0.09 eV (2%). Heaped less flat moved by at most 0.11 eV (10% of its mean size), but for one case whose new search missed the lowest heap, by 2.0 eV."], "members": [{"member": "2 atoms", "note": "In PBEsol its lone adatom is another, from a wider search. Its own record lists doubts.", "r²SCAN+rVV10": -0.15, "PBEsol": -0.17, "rev-vdW-DF2": -0.28, "HSE06+D3(BJ)": -0.11}, {"member": "3 atoms", "note": "Its flat form's atoms differ in height by 1.1 Å, so that form isn't a level layer. In PBEsol its lone adatom is another, from a wider search. Its own record lists doubts.", "r²SCAN+rVV10": -0.55}, {"member": "6 atoms", "note": "Its flat form's atoms differ in height by 1.1 Å, so that form isn't a level layer. In PBEsol its lone adatom is another, from a wider search. Its own record lists doubts.", "r²SCAN+rVV10": -2.59, "PBEsol": -2.74, "rev-vdW-DF2": -2.44, "HSE06+D3(BJ)": -2.4}], "agreement": {"margin": 0.05, "all methods": {"on_each_member's_sign": {"agree": 2, "disagree": 0}, "on_each_pair's_order": {"agree": 1, "disagree": 0}}, "PBEsol against r²SCAN+rVV10": {"on_each_member's_sign": {"agree": 2, "disagree": 0}, "on_each_pair's_order": {"agree": 1, "disagree": 0}, "mean_difference": -0.085, "mean_absolute_difference_as_percent_of_the_mean_size": 6.2, "mean_absolute_difference_in_changes_between_members_as_percent_of_their_mean_size": 5.3}, "rev-vdW-DF2 against r²SCAN+rVV10": {"on_each_member's_sign": {"agree": 2, "disagree": 0}, "on_each_pair's_order": {"agree": 1, "disagree": 0}, "mean_difference": 0.01, "mean_absolute_difference_as_percent_of_the_mean_size": 10.2, "mean_absolute_difference_in_changes_between_members_as_percent_of_their_mean_size": 11.5}, "HSE06+D3(BJ) against r²SCAN+rVV10": {"on_each_member's_sign": {"agree": 2, "disagree": 0}, "on_each_pair's_order": {"agree": 1, "disagree": 0}, "mean_difference": 0.115, "mean_absolute_difference_as_percent_of_the_mean_size": 8.4, "mean_absolute_difference_in_changes_between_members_as_percent_of_their_mean_size": 6.1}}}, {"quantity": "binding of the last atom, against a lone adatom, in eV", "methods_and_checks": ["Slab DFT in our DFT code, on the lowest flat and heaped clusters that a search with learned potentials and DFT found. Each semilocal method relaxed those, and any hybrid's or VASP's values are single points. A positive binding is a gain. One that breaks or much stretches a bond of the slab counts as reacted, and is used only where no other was found, or where most clusters react. A cluster is heaped if an atom sits on top of others, or stands over 1.2 Å above one and clearly further from the slab, so an upright one counts. Any other is called flat, and can be tilted, puckered or even three-dimensional. Either may be a saddle. This method missed our own marks against measurements. In r²SCAN+rVV10, dimers' binding on metals had a median error of 47% (0.09 eV; always guessing the measured median gives 34%), too strong in 6 of 14, with the right sign in 10 of 11 changes over 0.1 eV. Lone atoms' binding, nearly all on metals, had a median error of 26% (0.53 eV; always guessing the measured median gives 15%), too strong in 21 of 26, with the right sign in 48 of 62 changes over 0.1 eV. Whether the flat cluster of six is the lower gave the observed wetting in 50 of 59 pairs, and wrongly said 'wets' in 9 and 'does not wet' in 0, while guessing that metals alone are wetted gets 50. No nitride, silica or passivated face was among these. The search can miss a form's lowest cluster, and the slab, its mesh or a sheet's cell can be too small. A search of twice the effort from another seed, on 25 random pairs whose surface mostly stays intact, ended over 0.1 eV lower for 8 of 129 structures and as much higher for 1 (by at most 1.2 eV, or 11% of that one's binding against free atoms). It found 6 forms that the first hadn't, and missed 3. With a denser mesh (and a metal one layer thicker) or a wider sheet, the binding per atom of 12 clusters of four against free atoms moved by at most 0.09 eV (2%). Heaped less flat moved by at most 0.11 eV (10% of its mean size), but for one case whose new search missed the lowest heap, by 2.0 eV."], "members": [{"member": "2 atoms", "note": "In PBEsol its lone adatom is another, from a wider search. Its own record lists doubts.", "r²SCAN+rVV10": 1.81, "PBEsol": 1.99, "rev-vdW-DF2": 1.98, "HSE06+D3(BJ)": 1.25}, {"member": "3 atoms", "note": "Its flat form's atoms differ in height by 1.1 Å, so that form isn't a level layer. In PBEsol its lone adatom is another, from a wider search. Its own record lists doubts.", "r²SCAN+rVV10": 2.52, "PBEsol": 2.89, "rev-vdW-DF2": 2.59}, {"member": "4 atoms", "note": "In PBEsol its lone adatom is another, from a wider search. Its own record lists doubts.", "r²SCAN+rVV10": 2.83, "PBEsol": 2.98, "rev-vdW-DF2": 2.8}, {"member": "5 atoms", "note": "In PBEsol its lone adatom is another, from a wider search. Its own record lists doubts.", "r²SCAN+rVV10": 2.89, "PBEsol": 3.56, "rev-vdW-DF2": 3.27}, {"member": "6 atoms", "note": "Its flat form's atoms differ in height by 1.1 Å, so that form isn't a level layer. In PBEsol its lone adatom is another, from a wider search. Its own record lists doubts.", "r²SCAN+rVV10": 2.83, "PBEsol": 2.97, "rev-vdW-DF2": 2.73}], "agreement": {"margin": 0.05, "all methods": {"on_each_member's_sign": {"agree": 5, "disagree": 0}, "on_each_pair's_order": {"agree": 9, "disagree": 0, "too_close_to_tell": 1}}, "PBEsol against r²SCAN+rVV10": {"on_each_member's_sign": {"agree": 5, "disagree": 0}, "on_each_pair's_order": {"agree": 9, "disagree": 0, "too_close_to_tell": 1}, "mean_difference": 0.302, "mean_absolute_difference_as_percent_of_the_mean_size": 11.7, "mean_absolute_difference_in_changes_between_members_as_percent_of_their_mean_size": 51.8}, "rev-vdW-DF2 against r²SCAN+rVV10": {"on_each_member's_sign": {"agree": 5, "disagree": 0}, "on_each_pair's_order": {"agree": 9, "disagree": 0, "too_close_to_tell": 1}, "mean_difference": 0.098, "mean_absolute_difference_as_percent_of_the_mean_size": 5.8, "mean_absolute_difference_in_changes_between_members_as_percent_of_their_mean_size": 47.0}}}, {"quantity": "energy per atom over the bulk metal, in eV", "methods_and_checks": ["Slab DFT in our DFT code, on the lowest flat and heaped clusters that a search with learned potentials and DFT found. Each semilocal method relaxed those, and any hybrid's or VASP's values are single points. A positive binding is a gain. One that breaks or much stretches a bond of the slab counts as reacted, and is used only where no other was found, or where most clusters react. A cluster is heaped if an atom sits on top of others, or stands over 1.2 Å above one and clearly further from the slab, so an upright one counts. Any other is called flat, and can be tilted, puckered or even three-dimensional. Either may be a saddle. This method missed our own marks against measurements. In r²SCAN+rVV10, dimers' binding on metals had a median error of 47% (0.09 eV; always guessing the measured median gives 34%), too strong in 6 of 14, with the right sign in 10 of 11 changes over 0.1 eV. Lone atoms' binding, nearly all on metals, had a median error of 26% (0.53 eV; always guessing the measured median gives 15%), too strong in 21 of 26, with the right sign in 48 of 62 changes over 0.1 eV. Whether the flat cluster of six is the lower gave the observed wetting in 50 of 59 pairs, and wrongly said 'wets' in 9 and 'does not wet' in 0, while guessing that metals alone are wetted gets 50. No nitride, silica or passivated face was among these. The search can miss a form's lowest cluster, and the slab, its mesh or a sheet's cell can be too small. A search of twice the effort from another seed, on 25 random pairs whose surface mostly stays intact, ended over 0.1 eV lower for 8 of 129 structures and as much higher for 1 (by at most 1.2 eV, or 11% of that one's binding against free atoms). It found 6 forms that the first hadn't, and missed 3. With a denser mesh (and a metal one layer thicker) or a wider sheet, the binding per atom of 12 clusters of four against free atoms moved by at most 0.09 eV (2%). Heaped less flat moved by at most 0.11 eV (10% of its mean size), but for one case whose new search missed the lowest heap, by 2.0 eV."], "members": [{"member": "2 atoms", "note": "In PBEsol its lone adatom is another, from a wider search. Its own record lists doubts.", "r²SCAN+rVV10": 3.77, "PBEsol": 4.09, "rev-vdW-DF2": 3.75}, {"member": "3 atoms", "note": "Its flat form's atoms differ in height by 1.1 Å, so that form isn't a level layer. In PBEsol its lone adatom is another, from a wider search. Its own record lists doubts.", "r²SCAN+rVV10": 3.24, "PBEsol": 3.46, "rev-vdW-DF2": 3.22}, {"member": "4 atoms", "note": "In PBEsol its lone adatom is another, from a wider search. Its own record lists doubts.", "r²SCAN+rVV10": 2.89, "PBEsol": 3.12, "rev-vdW-DF2": 2.9}, {"member": "5 atoms", "note": "In PBEsol its lone adatom is another, from a wider search. Its own record lists doubts.", "r²SCAN+rVV10": 2.67, "PBEsol": 2.81, "rev-vdW-DF2": 2.61}, {"member": "6 atoms", "note": "Its flat form's atoms differ in height by 1.1 Å, so that form isn't a level layer. In PBEsol its lone adatom is another, from a wider search. Its own record lists doubts.", "r²SCAN+rVV10": 2.53, "PBEsol": 2.69, "rev-vdW-DF2": 2.51}], "agreement": {"margin": 0.04, "all methods": {"on_each_member's_sign": {"agree": 5, "disagree": 0}, "on_each_pair's_order": {"agree": 10, "disagree": 0}}, "PBEsol against r²SCAN+rVV10": {"on_each_member's_sign": {"agree": 5, "disagree": 0}, "on_each_pair's_order": {"agree": 10, "disagree": 0}, "mean_difference": 0.214, "mean_absolute_difference_as_percent_of_the_mean_size": 7.1, "mean_absolute_difference_in_changes_between_members_as_percent_of_their_mean_size": 14.1}, "rev-vdW-DF2 against r²SCAN+rVV10": {"on_each_member's_sign": {"agree": 5, "disagree": 0}, "on_each_pair's_order": {"agree": 10, "disagree": 0}, "mean_difference": -0.022, "mean_absolute_difference_as_percent_of_the_mean_size": 0.9, "mean_absolute_difference_in_changes_between_members_as_percent_of_their_mean_size": 4.6}}}]}